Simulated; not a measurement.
{"material": "Fd-3m LiZn(111) on Pca2₁ ZrO₂(100)", "family": "metals on semiconductors and insulators", "design": {"substrate": "ZrO2 Pca2_1", "film": "LiZn", "fit": 1}, "method": "One abrupt interface between two stoichiometric slabs in vacuum, at 0 K, with the film strained to the substrate. Indices are on the axes of each space group's standard setting. Each crystal was relaxed beforehand in r²SCAN+rVV10 in VASP. The learned potential PET-MAD ranked its faces and endings, and with D3 chose the arrangement, and but for magnetic metals and some other magnets set the film's thinning and inner displacements and each slab's far face, which DFT holds as they are. r²SCAN+rVV10 in our DFT code (PAW, 480 eV, dipole correction) relaxed up to 6 Å on each side of the interface, and the same atoms of each slab alone, for up to three pairs of endings. The values are those of the pair with the highest work of separation less the cost of its two cuts, which is the potential's. Band edges are those of the unstrained bulk crystals in HSE06, plus any spin–orbit shift from r²SCAN in VASP, lined up by the atoms' potentials in each slab's middle, and followed to the interface along any field there.", "check_against_measurements": {"summary": "The barriers were compared with published measurements on 249 pairs, whatever face was measured and with a pair's two barriers related by its measured gap, and were 0.45 eV off for electrons and 0.53 for holes (root mean square), with the largest misses on wide gaps. Their differences between two substrates under one metal beat predicting none, though for electrons only narrowly without the gaps of over 5 eV, but those between two metals on one substrate didn't: they were 0.44 eV off against 0.38, though 70% of those measured at 0.2 eV or more had the right sign. The works were compared with those of 62 pairs, mostly from liquid drops on ceramics or glass and then raised by 28% (the median by which the solid metals' calculated surface energies exceed their liquids' measured surface tensions), and were 0.76 J/m² too high on average, most of all on nitrides, SiC and diamond, and their differences were worse than predicting none (1.04 against 0.54 J/m²). The dipole is unchecked. Where two metals' barriers were calculated to differ by 0.65 eV or more, the measured difference was typically a third of that, so a ranking of metals is the calculation's, and may not hold in real contacts. The 25 electron barriers that were calculated at 0.6 eV or less, with 1.5 eV or more for holes, were 0.5 eV too low on average. About a fifth of the library was added after this comparison: most of its magnets, ordered alloys and semimetals, every crystal of over 24 atoms, and those with Pr, Nd or a noble gas. Eleven electron barriers with those metals, seven of them Cr's, were then 0.77 eV off, or 0.43 without Cr on BN, which was 2.2 eV too low. Three more were stopped unfinished.", "properties": {"electron barrier": {"bar": "missed, with an error in a change of substrate of 0.63 eV, against a bar of 0.40 and 1.31 for predicting no change", "least_change_taken_as_resolved": "0.65 eV"}, "hole barrier": {"bar": "missed, with an error in a change of substrate of 0.80 eV, against a bar of 0.40 and 1.71 for predicting no change", "least_change_taken_as_resolved": "0.8 eV"}}, "failed": {"a barrier's change between two metals on one substrate": "an error of 0.44 eV, against a bar of 0.40 and 0.38 for predicting no change", "work of separation": "an error in a change of 1.04 J/m², against a bar of 0.45 and 0.54 for predicting no change"}}, "known_limit": "An outer plane is only partly filled on ZrO₂(100) (which keeps O of a plane of O₂). Such a face's bare levels may be far from a real surface's, and so may the line-up where the crystals hardly bond. Against measurements of liquid metals on crystals with a gap, this method's works of separation did worse than predicting no change. They are those of ideal, clean faces, and can be many times the measured ones, above all on diamond, SiC and nitrides.", "warnings": ["Nothing tests whether the two crystals would react, or whether this interface could be grown. Other faces, endings or oxygen contents can give very different values."], "substrate": {"formula": "ZrO2", "space_group": "Pca2_1", "lattice_lengths_A": [5.272, 5.064, 5.085], "face": "(100)", "cells_in_the_ending": 1, "outer_planes_before_relaxing": "O, O at 0.5 Å, Zr at 1.1 Å, Zr at 1.4 Å", "hse06_gap_eV": 5.5, "r2scan_rvv10_gap_without_spin_orbit_coupling_eV": 4.39, "spin_orbit_coupling_included": true, "bare_ionisation_energy_eV": 8.53, "bare_electron_affinity_eV": 3.03}, "film": {"formula": "LiZn", "space_group": "Fd-3m", "lattice_lengths_A": [6.076, 6.076, 6.076], "face": "(111)", "cells_in_the_ending": 1, "outer_planes_before_relaxing": "Li, Zn at 0.9 Å, Zn at 1.8 Å, Li at 2.6 Å", "note": "The lattice lengths are the unstrained crystal's, and the bare levels the strained film's.", "bare_work_function_eV": 2.98}, "fit": "5 cells of LiZn(111) on 3 of ZrO₂(100), with [1-21] along [011], in 77.3 Å² and 206 atoms; the film is strained by +0.2% and −3.6% in the plane and +0.7% along its normal", "values": {"electron_barrier_eV": 0.95, "hole_barrier_eV": 4.55, "work_of_separation_J_per_m2": 1.03, "shortest_distance_across_A": 1.77, "interface_dipole_eV": -1.01}, "standard_errors": {}, "definitions": {"electron_barrier_eV": "The substrate's conduction edge less the Fermi level.", "hole_barrier_eV": "The Fermi level less the substrate's valence edge.", "work_of_separation_J_per_m2": "The energy to part the interface into two relaxed slabs, with the film still strained.", "shortest_distance_across_A": "The shortest distance between an atom of the substrate and one of the film.", "interface_dipole_eV": "How far joining raises the film's levels against the substrate's, from where a common vacuum level puts them."}, "search": ["the learned potential PET-MAD, with D3's dispersion, relaxed 32 placings, and has a work of separation of 1.34 J/m² for this one", "ZrO₂ ends, before relaxing and in one cell of its face, in O, O at 0.5 Å, Zr at 1.1 Å, Zr at 1.4 Å", "LiZn ends, before relaxing and in one cell of its face, in Li, Zn at 0.9 Å, Zn at 1.8 Å, Li at 2.6 Å"], "other_endings": [], "bonding": "shortest distance across 1.77 Å (Li–O, the film's atom first); contacts within 1.17 times their covalent radii and 0.7 Å of both atoms' shortest: Li–O 7.8 per nm² at 1.77–1.99 Å", "structure": {"cell_A": [[5.064, 5.085, 0.0], [-10.128, 5.085, 0.0], [0.0, 0.0, 46.08]], "symbols": "O O Zr Zr O O O O Zr Zr O O O O Zr Zr O O O O Zr Zr O O O O Zr Zr O O O O Zr Zr O O O O Zr Zr O O O O Zr Zr O O O O Zr Zr O O O O Zr Zr O O O O Zr Zr O O O O Zr Zr O O O O Zr Zr O O O O Zr Zr O O O O Zr Zr O O O O Zr Zr O O O O Zr Zr O O O O Zr Zr O O O O Zr Zr O O O O Zr Zr O O O O Zr Zr O O Li Zn Zn Li Li Zn Zn Li Li Zn Zn Li Li Zn Zn Li Li Zn Zn Li Li Zn Zn Li Li Zn Zn Li Li Zn Zn Li Li Zn Zn Li Li Zn Zn Li Li Zn Zn Li Li Zn Zn Li Li Zn Zn Li Li Zn Zn Li Li Zn Zn Li Li Zn Zn Li Li Zn Zn Li Li Zn Zn Li Li Zn Zn Li Li Zn Zn Li", "substrate_atoms": 126, "positions_from_the_learned_potential_A": [[-5.04, 3.84, 6.58], [-2.56, 6.23, 6.76], [-3.85, 7.64, 7.53], [-1.23, 5.04, 7.68], [-2.32, 8.57, 8.38], [-4.97, 6.35, 8.64], [-4.95, 8.89, 9.18], [-2.3, 5.95, 9.51], [-1.21, 7.63, 10.12], [-3.87, 5.06, 10.41], [-2.86, 8.4, 11.01], [-0.18, 6.35, 11.43], [-5.25, 3.8, 11.75], [-2.89, 5.79, 12.22], [-3.88, 7.64, 12.75], [-1.18, 5.09, 13.08], [-2.17, 8.34, 13.62], [-4.87, 6.36, 14.14], [-4.87, 8.9, 14.33], [-2.17, 5.79, 14.85], [-1.18, 7.64, 15.39], [-3.88, 5.09, 15.72], [-2.89, 8.34, 16.25], [-0.19, 6.36, 16.78], [-5.26, 3.81, 16.96], [-2.89, 5.79, 17.49], [-3.88, 7.64, 18.03], [-1.18, 5.09, 18.35], [-2.17, 8.34, 18.89], [-4.9, 6.35, 19.41], [-4.89, 8.9, 19.71], [-2.21, 5.86, 20.14], [-1.21, 7.63, 20.65], [-3.89, 5.12, 20.96], [-2.8, 8.49, 21.63], [-0.14, 6.38, 21.98], [-5.19, 3.87, 22.45], [-2.79, 6.0, 22.8], [-3.8, 7.64, 23.36], [-1.2, 5.16, 23.61], [-2.39, 8.7, 24.37], [-5.17, 6.55, 24.51], [-5.04, 8.92, 6.58], [-7.62, 6.23, 6.76], [1.22, 2.55, 7.53], [-6.3, 5.04, 7.68], [2.74, 3.48, 8.38], [0.1, 1.27, 8.64], [0.11, 3.8, 9.18], [-7.36, 5.95, 9.51], [-6.28, 7.63, 10.12], [-8.94, 5.06, 10.41], [2.21, 3.31, 11.01], [-5.24, 6.35, 11.43], [-5.25, 8.89, 11.75], [-7.95, 5.79, 12.22], [1.18, 2.55, 12.75], [-6.24, 5.09, 13.08], [2.89, 3.25, 13.62], [0.19, 1.27, 14.14], [0.19, 3.81, 14.33], [-7.24, 5.79, 14.85], [-6.24, 7.64, 15.39], [-8.95, 5.09, 15.72], [2.17, 3.25, 16.25], [-5.26, 6.36, 16.78], [-5.26, 8.9, 16.96], [-7.95, 5.79, 17.49], [1.18, 2.55, 18.03], [-6.24, 5.09, 18.35], [2.89, 3.25, 18.89], [0.17, 1.27, 19.41], [0.18, 3.81, 19.71], [-7.29, 5.86, 20.14], [-6.28, 7.63, 20.66], [-8.96, 5.12, 20.96], [2.29, 3.42, 21.67], [-5.18, 6.39, 21.97], [-5.18, 8.93, 22.47], [-7.84, 6.02, 22.78], [1.19, 2.51, 23.38], [-6.27, 5.15, 23.57], [2.42, 3.79, 24.41], [0.03, 1.19, 24.54], [0.03, 3.84, 6.58], [2.51, 6.23, 6.76], [-3.85, 2.55, 7.53], [3.83, 5.04, 7.68], [-2.32, 3.48, 8.38], [0.1, 6.35, 8.64], [-4.95, 3.8, 9.18], [2.77, 5.95, 9.51], [-1.21, 2.54, 10.12], [1.19, 5.06, 10.41], [-2.86, 3.31, 11.01], [-0.18, 1.26, 11.43], [-0.18, 3.8, 11.75], [2.17, 5.79, 12.22], [-3.88, 2.55, 12.75], [3.88, 5.09, 13.08], [-2.17, 3.25, 13.62], [0.19, 6.36, 14.14], [-4.87, 3.81, 14.33], [2.89, 5.79, 14.85], [-1.18, 2.55, 15.39], [1.18, 5.09, 15.72], [-2.89, 3.25, 16.25], [-0.19, 1.27, 16.78], [-0.19, 3.81, 16.96], [2.17, 5.79, 17.49], [-3.88, 2.55, 18.03], [3.88, 5.09, 18.35], [-2.17, 3.25, 18.89], [0.17, 6.35, 19.42], [-4.89, 3.81, 19.69], [2.84, 5.85, 20.14], [-1.23, 2.54, 20.66], [1.17, 5.11, 20.98], [-2.8, 3.41, 21.61], [-0.14, 1.31, 21.98], [-0.12, 3.85, 22.5], [2.27, 6.05, 22.76], [-3.85, 2.56, 23.36], [3.8, 5.1, 23.54], [-2.46, 3.65, 24.35], [-0.16, 6.62, 24.55], [-9.15, 5.82, 39.5], [0.29, 3.08, 38.3], [-7.5, 7.46, 37.8], [-9.19, 5.76, 36.79], [0.25, 3.03, 35.8], [-7.53, 7.42, 35.07], [-9.24, 5.7, 34.16], [0.22, 2.99, 33.28], [-7.55, 7.4, 32.4], [-9.24, 5.71, 31.52], [0.19, 2.99, 30.62], [-7.58, 7.37, 29.94], [-9.29, 5.63, 28.88], [0.11, 2.9, 27.94], [-7.66, 7.29, 27.5], [1.86, 4.39, 26.09], [-2.06, 3.78, 39.5], [-2.75, 6.13, 38.3], [-0.41, 5.43, 37.8], [-2.1, 3.73, 36.79], [-2.79, 6.08, 35.8], [-0.44, 5.39, 35.07], [-2.15, 3.67, 34.16], [-2.82, 6.04, 33.28], [-0.46, 5.37, 32.4], [-2.15, 3.67, 31.52], [-2.84, 6.01, 30.61], [-0.5, 5.34, 29.81], [-2.22, 3.6, 28.86], [-2.91, 5.95, 27.88], [-0.57, 5.26, 27.27], [-1.32, 7.7, 25.74], [1.99, 4.8, 39.5], [-3.76, 2.06, 38.3], [-1.42, 1.36, 37.8], [1.95, 4.74, 36.79], [-3.8, 2.02, 35.8], [-1.46, 1.32, 35.07], [1.9, 4.69, 34.16], [-3.84, 1.97, 33.28], [-1.47, 1.3, 32.4], [1.9, 4.69, 31.52], [-3.86, 1.95, 30.64], [-1.5, 1.26, 29.91], [1.82, 4.6, 28.86], [1.14, 6.96, 27.98], [-1.61, 1.14, 27.45], [-2.26, 3.46, 26.16], [-5.1, 6.83, 39.5], [-5.79, 9.18, 38.3], [-3.44, 8.48, 37.8], [-5.14, 6.78, 36.79], [-5.83, 9.14, 35.8], [-3.48, 8.44, 35.07], [-5.19, 6.72, 34.16], [-5.86, 9.09, 33.28], [-3.5, 8.42, 32.4], [-5.18, 6.72, 31.52], [-5.87, 9.08, 30.63], [-3.52, 8.37, 29.91], [-5.23, 6.65, 28.91], [-5.92, 9.01, 27.97], [-3.57, 8.34, 27.45], [-9.42, 5.69, 26.16], [-1.05, 7.85, 39.5], [-6.8, 5.12, 38.3], [-4.46, 4.41, 37.8], [-1.09, 7.79, 36.79], [-6.84, 5.07, 35.8], [-4.49, 4.37, 35.07], [-1.14, 7.74, 34.16], [-6.87, 5.03, 33.28], [-4.51, 4.35, 32.4], [-1.13, 7.74, 31.52], [-6.89, 5.01, 30.61], [-4.55, 4.29, 29.84], [-1.22, 7.66, 28.78], [-6.92, 4.97, 27.89], [-4.63, 4.2, 27.33], [-5.29, 6.67, 26.3]], "relaxed_positions_A": [[-5.04, 3.84, 6.58], [-2.56, 6.23, 6.76], [-3.85, 7.64, 7.53], [-1.23, 5.04, 7.68], [-2.32, 8.57, 8.38], [-4.97, 6.35, 8.64], [-4.95, 8.89, 9.18], [-2.3, 5.95, 9.51], [-1.21, 7.63, 10.12], [-3.87, 5.06, 10.41], [-2.86, 8.4, 11.01], [-0.18, 6.35, 11.43], [-5.25, 3.8, 11.75], [-2.89, 5.79, 12.22], [-3.88, 7.64, 12.75], [-1.18, 5.09, 13.08], [-2.17, 8.34, 13.62], [-4.87, 6.36, 14.14], [-4.87, 8.9, 14.33], [-2.17, 5.79, 14.85], [-1.18, 7.64, 15.39], [-3.88, 5.09, 15.72], [-2.89, 8.34, 16.25], [-0.19, 6.36, 16.78], [-5.26, 3.81, 16.96], [-2.89, 5.79, 17.49], [-3.88, 7.64, 18.03], [-1.18, 5.09, 18.35], [-2.17, 8.34, 18.89], [-4.88, 6.35, 19.36], [-4.88, 8.9, 19.67], [-2.19, 5.84, 20.12], [-1.18, 7.61, 20.68], [-3.86, 5.08, 20.98], [-2.82, 8.41, 21.55], [-0.14, 6.35, 21.96], [-5.19, 3.84, 22.45], [-2.82, 5.92, 22.8], [-3.82, 7.61, 23.34], [-1.21, 5.06, 23.57], [-2.46, 8.66, 24.34], [-5.24, 6.69, 24.45], [-5.04, 8.92, 6.58], [-7.62, 6.23, 6.76], [1.22, 2.55, 7.53], [-6.3, 5.04, 7.68], [2.74, 3.48, 8.38], [0.1, 1.27, 8.64], [0.11, 3.8, 9.18], [-7.36, 5.95, 9.51], [-6.28, 7.63, 10.12], [-8.94, 5.06, 10.41], [2.21, 3.31, 11.01], [-5.24, 6.35, 11.43], [-5.25, 8.89, 11.75], [-7.95, 5.79, 12.22], [1.18, 2.55, 12.75], [-6.24, 5.09, 13.08], [2.89, 3.25, 13.62], [0.19, 1.27, 14.14], [0.19, 3.81, 14.33], [-7.24, 5.79, 14.85], [-6.24, 7.64, 15.39], [-8.95, 5.09, 15.72], [2.17, 3.25, 16.25], [-5.26, 6.36, 16.78], [-5.26, 8.9, 16.96], [-7.95, 5.79, 17.49], [1.18, 2.55, 18.03], [-6.24, 5.09, 18.35], [2.89, 3.25, 18.89], [0.19, 1.26, 19.37], [0.18, 3.82, 19.67], [-7.27, 5.84, 20.11], [-6.24, 7.61, 20.69], [-8.92, 5.09, 20.98], [2.28, 3.36, 21.6], [-5.18, 6.35, 21.92], [-5.2, 8.92, 22.43], [-7.82, 5.93, 22.77], [1.2, 2.43, 23.36], [-6.22, 5.1, 23.69], [2.41, 3.7, 24.35], [0.07, 1.16, 24.51], [0.03, 3.84, 6.58], [2.51, 6.23, 6.76], [-3.85, 2.55, 7.53], [3.83, 5.04, 7.68], [-2.32, 3.48, 8.38], [0.1, 6.35, 8.64], [-4.95, 3.8, 9.18], [2.77, 5.95, 9.51], [-1.21, 2.54, 10.12], [1.19, 5.06, 10.41], [-2.86, 3.31, 11.01], [-0.18, 1.26, 11.43], [-0.18, 3.8, 11.75], [2.17, 5.79, 12.22], [-3.88, 2.55, 12.75], [3.88, 5.09, 13.08], [-2.17, 3.25, 13.62], [0.19, 6.36, 14.14], [-4.87, 3.81, 14.33], [2.89, 5.79, 14.85], [-1.18, 2.55, 15.39], [1.18, 5.09, 15.72], [-2.89, 3.25, 16.25], [-0.19, 1.27, 16.78], [-0.19, 3.81, 16.96], [2.17, 5.79, 17.49], [-3.88, 2.55, 18.03], [3.88, 5.09, 18.35], [-2.17, 3.25, 18.89], [0.19, 6.35, 19.37], [-4.89, 3.81, 19.66], [2.86, 5.83, 20.12], [-1.2, 2.54, 20.69], [1.2, 5.09, 21.0], [-2.82, 3.36, 21.58], [-0.13, 1.27, 21.94], [-0.1, 3.8, 22.4], [2.26, 5.98, 22.78], [-3.9, 2.52, 23.45], [3.79, 5.06, 23.6], [-2.31, 3.47, 24.25], [-0.14, 6.43, 24.55], [-9.14, 5.85, 39.41], [0.3, 3.11, 38.2], [-7.49, 7.5, 37.7], [-9.18, 5.79, 36.7], [0.26, 3.06, 35.71], [-7.52, 7.45, 34.97], [-9.23, 5.74, 34.07], [0.23, 3.02, 33.19], [-7.54, 7.43, 32.31], [-9.23, 5.74, 31.42], [0.21, 3.02, 30.52], [-7.55, 7.43, 29.81], [-9.27, 5.66, 28.78], [0.13, 2.91, 27.77], [-7.64, 7.29, 27.32], [1.82, 4.4, 25.97], [-2.05, 3.81, 39.41], [-2.74, 6.16, 38.2], [-0.4, 5.46, 37.7], [-2.09, 3.76, 36.7], [-2.78, 6.12, 35.71], [-0.43, 5.42, 34.97], [-2.14, 3.7, 34.07], [-2.81, 6.07, 33.19], [-0.45, 5.4, 32.31], [-2.14, 3.7, 31.42], [-2.85, 6.02, 30.5], [-0.48, 5.37, 29.69], [-2.2, 3.63, 28.75], [-2.95, 5.91, 27.63], [-0.57, 5.26, 27.1], [-1.3, 7.66, 25.59], [2.0, 4.83, 39.41], [-3.75, 2.1, 38.2], [-1.41, 1.39, 37.7], [1.96, 4.78, 36.7], [-3.79, 2.05, 35.71], [-1.45, 1.35, 34.97], [1.91, 4.72, 34.07], [-3.83, 2.01, 33.19], [-1.46, 1.33, 32.31], [1.92, 4.72, 31.42], [-3.84, 2.0, 30.53], [-1.47, 1.3, 29.72], [1.84, 4.63, 28.74], [1.14, 7.03, 27.8], [-1.63, 1.13, 27.19], [-2.22, 3.43, 26.06], [-5.09, 6.86, 39.41], [-5.78, 9.21, 38.2], [-3.43, 8.51, 37.7], [-5.13, 6.81, 36.7], [-5.82, 9.17, 35.71], [-3.47, 8.47, 34.97], [-5.18, 6.75, 34.07], [-5.85, 9.13, 33.19], [-3.49, 8.45, 32.31], [-5.17, 6.76, 31.42], [-5.84, 9.13, 30.52], [-3.48, 8.43, 29.8], [-5.2, 6.71, 28.82], [-5.9, 9.04, 27.8], [-3.53, 8.34, 27.3], [-9.36, 5.63, 26.09], [-1.04, 7.88, 39.41], [-6.79, 5.15, 38.2], [-4.45, 4.44, 37.7], [-1.08, 7.83, 36.7], [-6.83, 5.1, 35.71], [-4.48, 4.4, 34.97], [-1.12, 7.77, 34.07], [-6.86, 5.06, 33.19], [-4.5, 4.38, 32.31], [-1.12, 7.77, 31.42], [-6.85, 5.06, 30.53], [-4.57, 4.31, 29.52], [-1.24, 7.63, 28.63], [-6.86, 4.98, 27.77], [-4.68, 4.19, 26.76], [-5.29, 6.73, 26.22]], "largest_force_eV_per_A": 0.066}, "run_times": ["structure search with the learned potential PET-MAD and D3 (206 atoms): 448 s on 16 vCPUs (AMD EPYC).", "r²SCAN+rVV10 potentials and edges of a bulk crystal in our DFT code (12 atoms): 8 s on 16 vCPUs (Intel Xeon).", "HSE06 band edges of a bulk crystal in our DFT code (12 atoms): 8 s on 16 vCPUs (AMD EPYC).", "r²SCAN+rVV10 relaxation of a slab in our DFT code, 3 runs (80 to 206 atoms): 70 to 999 s each on 16 vCPUs (AMD EPYC).", "r²SCAN+rVV10 single point of a slab in our DFT code (206 atoms): 968 s on 60 vCPUs (AMD EPYC).", "r²SCAN+rVV10 single point of a slab in our DFT code, 2 runs (80 to 126 atoms): 31 to 225 s each on 16 vCPUs (AMD EPYC, Intel Xeon)."]}